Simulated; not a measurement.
{"film": "amorphous InGaZnO₄", "defect": "one H in an oxygen vacancy", "series": "Single H atoms in oxygen vacancies in amorphous InGaZnO₄, from site to site", "method": "Plane-wave PAW DFT in our DFT code, at the one k-point (¼, ¼, ¼) and at the film's own fixed lattice. r²SCAN found the structures, with the middle of a smooth cutoff at 330 eV in the searches and then at 540 eV. HSE06, DD-PBE0 and HISS are single points at those structures, at 510 eV. DD-PBE0 has 1/ε∞ = 0.276 of exact exchange, by the film's calculated ε∞, and HISS is a double range-separated hybrid. An even number of electrons was relaxed without spin, and then tested for a lower magnetic state in r²SCAN, but in the hybrids only at saddles with a narrow gap. \"HSE06, relaxed\" is no single point, but has each structure converged again in HSE06. At each charge DFT relaxed starting structures about the site, and for a full shell that stayed there a learned potential proposed more. The lowest form at the site was taken, which needn't be the lowest in the cell. Where hops were searched, it then settled, step by step, into any lower minimum that it reaches with its electrons kept, either over less than 0.2 eV or, if that minimum is no hop away, by a way no higher than its lowest hop. Values are for the settled form unless they say otherwise. Only forms with the H on metal were searched, and a hydroxyl beside trapped electrons may lie lower. Further electrons count as the defect's if a metal within 4.2 Å of the H has a good share of them, so their trap may be a new bond beside it. Some starts at −1 moved metals or an O by 1 to 3 Å to make room for one, and how fast such a form arises is unknown. The learned potential followed up only the first round of those starts, and only where that gave a new or lower form. A hop moves an O or H by over 1.5 Å to another site, or changes what an H is bonded to. It keeps any trapped electrons at every minimum and saddle on its way, and in r²SCAN has a barrier back of at least 0.15 eV. Its barrier is r²SCAN's highest saddle over the start, with no zero-point energy or correction for images. Where it has several, those within 0.1 eV of that one were tested too, and some lower ones, as where its prefactor is large. Its rate adds the waiting time over any of them that lengthens the wait by a quarter or more in some method. An untested one may still be the slowest. A rate is along that one way, and counts no time in any minimum but the start. A hop's end may fall further. A single hop may be undone, so these aren't the activation energies of diffusion. Climbing-image nudged elastic bands (NEBs) ran towards the likeliest neighbouring minima. A saddle was sought at each hump, and any that converged was relaxed down both sides, until saddles, or NEBs with no hump, joined the two ends, or a few rounds had run. The lowest hops found are given, with each sort of end in turn. Rates are from harmonic transition-state theory with quantum modes and no thermal expansion, times Skodje and Truhlar's tunnelling factor for a parabolic barrier. A prefactor is one saddle's rate divided by exp(−barrier/kT), so it includes the zero-point energy, which the barrier leaves out. Every method's rate has r²SCAN's prefactor, in which any other mode within 15 cm⁻¹ of zero counts as 15. The modes are the whole cell's, at the lower cutoff. Structures and charges are r²SCAN's. In, Ga and Zn count as bonded to O within 2.65, 2.35 and 2.5 Å, and to H within 2.45, 2.2 and 2.25. A bond to O is broken or made if it passes that by 0.15 Å on both sides. Coordinates are in Å from the O, the vacant site, the H or the middle of two H.", "film's_making": "The film is modelled by 8 cubic, periodic and stoichiometric cells of 168 atoms, with no surface and no hydrogen of their own. A learned potential cooled each from a melt, at 10 K/ps from 1,900 to 700 K, at no pressure. r²SCAN relaxed the cells to zero pressure, though a cube keeps a shear stress of about 1 GPa, and aged them: it put a vacancy (neutral, and +2) or a proton at each O, or a hydride beside each metal atom, relaxed, undid that and relaxed again, and kept any form that was over 0.04 eV lower with no O–O or metal–metal bond. A wider search can still find lower ones. A sputtered or ALD film isn't made so, and its structure may differ.", "known_errors": "At 34 sites r²SCAN's search was repeated with twice the effort and another seed. Of their 50 lowest barriers, 37 stayed within 0.05 eV. The rest moved by a median of 24%, and three several-fold, mostly as the defect began in another form. At the full cutoff and with opposite finite differences, 12 hops' r²SCAN prefactors moved by 0.08 of a decade (root mean square; 20%), but the harmonic approximation itself wasn't tested. Converged again in cells eight times as large, in r²SCAN at the lower cutoff, 61 barriers moved by 0.10 eV (root mean square; 12% of their mean), and most where the defect rearranges the film widely. Nine more had saddles whose filled level lay over r²SCAN's conduction edge or within 0.3 eV of it, and at least four of those ionised. Even with their electrons kept at the defect, the nine fell by 25% on average (17% in HSE06 at those structures), and two by over 75%. At the same structures, 31 r²SCAN barriers differed in VASP by 0.05 eV (root mean square; 6%). Against the RPA at the same structures, 36 barriers of defects with H were on average 12% lower in r²SCAN, and 7 to 8% in HSE06 and DD-PBE0, while HISS's scattered by 12%. For 24 of bare vacancies, the root mean square difference was 5% in HSE06 and DD-PBE0, 10% in r²SCAN and 14% in HISS.", "lab_check": "We found no measured barrier or rate that is known to be this defect's, so these values are unchecked. Models of films' anneals and transistors' drift that were built on like calculations have missed their tests against measurements.", "cell": {"atoms": "In24 Ga24 Zn24 O96", "side_Å": 12.92, "film's_density_g/cm³": 5.84}, "site": "cell 8, site 155 (In3Zn), an O that was chosen at random, apart from its cell's others", "charges": [{"charge": "+1", "start": {"vacant_O_site_in_the_perfect_film": {"its_metals_(and_how_many_O_each_has)": "In at 2.06 Å (4 O), Zn at 2.16 Å (5 O), In at 2.21 Å (6 O), In at 2.24 Å (6 O)", "Bader_charge_e": -1.27, "electron's_potential_energy_over_the_mean_at_O_eV": 0.2}, "hydrogen_is": "H on metal", "hydrogen": [{"nearest_O_Å": 2.703, "its_metals": "In at 1.81 Å (3 O), In at 2.21 Å (5 O)", "Bader_charge_e": -0.45}]}, "search": "36 relaxations at neighbouring places, 19 NEBs and 24 saddles", "hops": [{"hop": "from H on metal to a hydroxyl", "saddles_on_the_way": 1, "H_moves_Å": [3.2], "film's_change": {"furthest_move": "In by 0.48 Å", "bonds_broken": "1 Zn–O"}, "saddle": {"its_unstable_mode_moves_most": "H", "hydrogen": [{"nearest_O_Å": 1.418, "next_O_Å": 2.77, "between_those_O_Å": 3.14, "nearest_O's_metals": "Ga at 1.89 Å (4 O), Zn at 2.03 Å (4 O), In at 2.19 Å (6 O)", "its_metals": "In at 1.85 Å (3 O)", "Bader_charge_e": 0.01}], "atoms_within_3.5_Å_of_the_moving_H_xyz": "H 0.00 0.00 0.00; O 0.14 0.08 1.41; In 0.83 -0.86 -1.42; Zn -1.68 0.98 1.32; Ga 1.45 1.36 1.86; O 1.87 -2.04 -0.11; O 1.35 2.44 0.39; O -1.67 -2.34 -1.34; In -0.44 -1.49 2.81; In -2.96 -0.72 -1.04; Zn -0.41 3.26 -0.15; Zn 2.49 1.92 -1.14; O 2.47 0.19 -2.26; O -3.27 -0.12 0.94; O -2.12 2.67 0.55", "imaginary_wavenumber_cm⁻¹": 1152}, "end": {"hydrogen_is": "a hydroxyl", "hydrogen": [{"nearest_O_Å": 0.983, "next_O_Å": 1.79, "between_those_O_Å": 2.7, "nearest_O's_metals": "Zn at 2.05 Å (4 O), In at 2.16 Å (3 O), In at 2.31 Å (6 O)", "Bader_charge_e": 0.6}], "trapped_electrons": {"of_the_highest_filled_level": "In with 3 O has 29% (and gains 0.85 e), In with 5 O has 8% (and gains 0.20 e)", "closest_of_those_metals": "In–In at 3.06 Å, against 3.59 in the perfect film"}}, "end_over_the_start_eV": {"r²SCAN": -0.47, "HSE06": -0.56, "DD-PBE0": -0.53, "HISS": -0.38, "HSE06, relaxed": -0.55}, "barrier_eV": {"r²SCAN": 1.17, "HSE06": 1.19, "DD-PBE0": 1.22, "HISS": 1.34, "HSE06, relaxed": 1.2}, "barrier's_range_across_methods": {"eV": 0.17, "percent_of_their_mean": 14}, "zero-point_change_eV": -0.05, "rates": {"100 °C": {"prefactor_THz": 140.0, "log10_of_the_rate_per_second": {"r²SCAN": -1.7, "HSE06": -1.9, "DD-PBE0": -2.4, "HISS": -4.0, "HSE06, relaxed": -2.0}, "range_in_decades": 2.3, "H's_rate_over_D's": 2.9}, "250 °C": {"prefactor_THz": 66.0, "log10_of_the_rate_per_second": {"r²SCAN": 2.5, "HSE06": 2.4, "DD-PBE0": 2.1, "HISS": 0.9, "HSE06, relaxed": 2.3}, "range_in_decades": 1.6, "H's_rate_over_D's": 2.0}, "400 °C": {"prefactor_THz": 50.0, "log10_of_the_rate_per_second": {"r²SCAN": 4.9, "HSE06": 4.8, "DD-PBE0": 4.6, "HISS": 3.6, "HSE06, relaxed": 4.7}, "range_in_decades": 1.3, "H's_rate_over_D's": 1.7}}}, {"hop": "from H on metal to a hydroxyl", "saddles_on_the_way": 1, "H_moves_Å": [3.28], "film's_change": {"furthest_move": "Zn by 0.71 Å", "move_over_0.5_Å": "1 Zn, 1 In and 2 O", "bonds_broken": "2 In–O, 1 Ga–O and 1 Zn–O", "bonds_made": "1 In–O and 2 Zn–O"}, "saddle": {"its_unstable_mode_moves_most": "H", "hydrogen": [{"nearest_O_Å": 1.43, "next_O_Å": 2.62, "between_those_O_Å": 2.5, "nearest_O's_metals": "Ga at 2.04 Å (5 O), In at 2.07 Å (6 O), In at 2.14 Å (5 O)", "its_metals": "In at 1.83 Å (3 O), In at 2.33 Å (5 O)", "Bader_charge_e": -0.02}], "atoms_within_3.5_Å_of_the_moving_H_xyz": "H 0.00 0.00 0.00; O -0.89 -1.08 -0.30; In 1.76 0.46 -0.24; In -2.26 0.55 -0.07; Ga -0.33 -1.09 -2.26; O -1.37 0.52 -2.17; O 1.55 -0.97 -2.01; O 1.09 1.24 2.41; O 2.79 -0.79 0.98; Zn -0.69 2.09 2.22; O 0.09 -1.98 2.46; In -1.05 -2.92 0.63; O -2.41 1.10 1.93; In -0.69 2.52 -2.12", "imaginary_wavenumber_cm⁻¹": 1104}, "end": {"hydrogen_is": "a hydroxyl", "hydrogen": [{"nearest_O_Å": 1.032, "next_O_Å": 1.52, "between_those_O_Å": 2.53, "nearest_O's_metals": "In at 2.11 Å (5 O), In at 2.12 Å (6 O)", "Bader_charge_e": 0.63}], "trapped_electrons": {"of_the_highest_filled_level": "In with 3 O has 27% (and gains 0.79 e), In with 5 O has 10% (and gains 0.26 e)", "closest_of_those_metals": "In–In at 3.12 Å, against 3.59 in the perfect film"}}, "end_over_the_start_eV": {"r²SCAN": -0.15, "HSE06": -0.22, "DD-PBE0": -0.19, "HISS": -0.01, "HSE06, relaxed": -0.22}, "barrier_eV": {"r²SCAN": 1.31, "HSE06": 1.33, "DD-PBE0": 1.36, "HISS": 1.49, "HSE06, relaxed": 1.34}, "barrier's_range_across_methods": {"eV": 0.19, "percent_of_their_mean": 14}, "zero-point_change_eV": -0.03, "rates": {"100 °C": {"prefactor_THz": 53.0, "log10_of_the_rate_per_second": {"r²SCAN": -4.0, "HSE06": -4.2, "DD-PBE0": -4.7, "HISS": -6.5, "HSE06, relaxed": -4.3}, "range_in_decades": 2.5, "H's_rate_over_D's": 2.6}, "250 °C": {"prefactor_THz": 28.0, "log10_of_the_rate_per_second": {"r²SCAN": 0.8, "HSE06": 0.7, "DD-PBE0": 0.3, "HISS": -0.9, "HSE06, relaxed": 0.6}, "range_in_decades": 1.8, "H's_rate_over_D's": 1.8}, "400 °C": {"prefactor_THz": 23.0, "log10_of_the_rate_per_second": {"r²SCAN": 3.6, "HSE06": 3.4, "DD-PBE0": 3.2, "HISS": 2.2, "HSE06, relaxed": 3.4}, "range_in_decades": 1.4, "H's_rate_over_D's": 1.6}}}, {"hop": "H moves among the metals", "saddles_on_the_way": 1, "H_moves_Å": [4.54], "film's_change": {"furthest_move": "O by 0.44 Å", "bonds_broken": "1 In–O", "bonds_made": "1 Zn–O"}, "saddle": {"its_unstable_mode_moves_most": "H", "hydrogen": [{"nearest_O_Å": 2.205, "its_metals": "Zn at 1.57 Å (3 O), Zn at 1.73 Å (4 O)", "Bader_charge_e": -0.39}], "atoms_within_3.5_Å_of_the_moving_H_xyz": "H 0.00 0.00 0.00; Zn -1.38 -0.74 0.09; Zn -0.08 1.24 -1.20; O 2.01 0.55 -0.72; Ga 2.04 -0.68 0.61; O -2.07 0.94 -0.76; O 1.09 -2.19 -0.02; O -0.98 -1.50 1.97; O 1.53 0.28 2.16; O 0.62 2.96 -0.57; Zn -0.03 -0.34 3.13; O -0.39 1.04 -3.21; O -2.83 -1.97 -0.18; Zn 2.51 2.39 -0.19", "imaginary_wavenumber_cm⁻¹": 234}, "end": {"hydrogen_is": "H on metal", "hydrogen": [{"nearest_O_Å": 2.442, "its_metals": "Zn at 1.78 Å (4 O), Zn at 1.82 Å (4 O)", "Bader_charge_e": -0.46}]}, "end_over_the_start_eV": {"r²SCAN": 1.89, "HSE06": 2.01, "DD-PBE0": 2.05, "HISS": 2.25}, "barrier_eV": {"r²SCAN": 2.28, "HSE06": 2.43, "DD-PBE0": 2.46, "HISS": 2.6, "HSE06, relaxed": 2.43}, "barrier's_range_across_methods": {"eV": 0.32, "percent_of_their_mean": 13}, "zero-point_change_eV": 0.02, "rates": {"100 °C": {"prefactor_THz": 9.8, "log10_of_the_rate_per_second": {"r²SCAN": -17.8, "HSE06": -19.8, "DD-PBE0": -20.2, "HISS": -22.2, "HSE06, relaxed": -19.8}, "range_in_decades": 4.4, "H's_rate_over_D's": 0.9}, "250 °C": {"prefactor_THz": 14.0, "log10_of_the_rate_per_second": {"r²SCAN": -8.8, "HSE06": -10.3, "DD-PBE0": -10.6, "HISS": -11.9, "HSE06, relaxed": -10.3}, "range_in_decades": 3.1, "H's_rate_over_D's": 1.0}, "400 °C": {"prefactor_THz": 16.0, "log10_of_the_rate_per_second": {"r²SCAN": -3.8, "HSE06": -5.0, "DD-PBE0": -5.2, "HISS": -6.3, "HSE06, relaxed": -5.0}, "range_in_decades": 2.4, "H's_rate_over_D's": 1.1}}, "notes": ["At the end, relaxing in HSE06 led to another structure, with a move of 0.9 Å, so that has no value."]}]}], "note_on_the_runs": "A run of rough relaxations has up to four, with the time of all and the steps of the longest.", "run_times": ["rough r²SCAN relaxations of a search, in our DFT code, 9 runs (168 atoms): 375 to 549 s each on 8 vCPUs (AMD EPYC, Intel Xeon).", "rough r²SCAN bands, with their saddles and descents, in our DFT code, 19 runs (168 atoms): 357 to 1,823 s each on 8 vCPUs (AMD EPYC).", "r²SCAN saddle search and single point, in our DFT code, 3 runs (168 atoms): 255 to 305 s each on 8 vCPUs (AMD EPYC).", "single points in HSE06, DD-PBE0, HISS, with the search for lower states, in our DFT code, 6 runs (168 atoms): 38 to 57 s each on one H200.", "HSE06 saddle search and single point, in our DFT code, 3 runs (168 atoms): 28 to 35 s each on one H200.", "r²SCAN relaxation and single point, in our DFT code, 3 runs (168 atoms): 203 to 251 s each on 8 vCPUs (AMD EPYC).", "HSE06 relaxation and single point, in our DFT code, 3 runs (168 atoms): 21 to 28 s each on one H200.", "the whole cell's rough r²SCAN force constants, by finite differences, in our DFT code, 4 runs (168 atoms): 170 to 201 s each on one H200."]}